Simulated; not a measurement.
{"subject": "Diffusion of Cl along the coincidence interface of Cu(001) with TiN(001)", "series": ["Solutes and the host's own atoms diffusing along the coincidence interface of Cu(001) with TiN(001), in which the moving element changes", "Diffusion of Cl along interfaces of Cu (fcc), in which the liner or cap changes"], "method": "Plane-wave PAW r²SCAN in our DFT code, at a cutoff of 510 eV, with no spin–orbit coupling, zero-point energy, tunnelling or entropy. The periodic cell has 177 sites and one defect, 9.1 Å from its images. Its size is fixed, as are the atoms at its second interface, 15.0 Å away through the Cu and 8.7 Å on the other side. The perfect crystal's cell has 108 sites, and meshes that are about as dense. A learned potential proposed the defect's forms and the hops between them, some of several atoms at once, from 4.5 Å into the Cu, where heights are negative, to 1.0 Å beyond the interface. The guest wasn't tried on the sites of the TiN or inside that, where it may lie lower. An optimiser of ours then relaxed on r²SCAN's forces the forms that might be lowest, and the forms and saddles of the lowest routes, aiming at 0.03 eV/Å, on 5 k-points and with a Gaussian smearing of 0.25 eV. Those runs had no spin. It passed by those of the host's hops that the potential, corrected by the case's DFT results, put about 0.3 eV or more under their route's top. Hops in which atoms pass from site to site in a ring round the cell were left out. Each relaxed hop was traced from end to end, in steps that move no atom by more than about 1 Å, so a short one may have no points but its ends and its top. No frequencies were calculated. Each energy is a single point on 30 k-points, with a search for lower electronic states, extrapolated from a smearing of 0.15 eV. There the program solves a few k-points and interpolates to the rest, and the search's trials take a coarser mesh. The other methods are such single points on r²SCAN's deciding structures, on 30 k-points, scaled to their own volume of Cu: PBEsol (480 eV, lengths × 0.9964) and RPBE (480 eV, lengths × 1.0269). Lengths, charges and moments are r²SCAN's. A route is a chain of hops that carries Cl on without end, at least partly along the named direction, and its migration barrier is its highest point over that defect's lowest form. A guest and its vacancy or extra atom travel together, within about half the cell's width, so routes on which they part are left out. Each activation energy counts from the lowest state in its own cell, so where the interface binds the mover it can have a higher one than the crystal and still carry more. An activation energy adds the cost of forming that defect from the lowest state of Cl in the same cell, with the host's atoms taken from or given to the perfect crystal.", "known_errors": "In random cases without a gap, a second search, twice as hard and on another potential, changed the easiest direction's value by 0.03 eV on average (2% of the mean value), and by over 0.1 eV in 4 of 32, and the other direction's by 0.02 eV on average (1% of the mean value), and by over 0.1 eV in 3 of 32. In tests, mostly of metals' grain boundaries, a new search in a cell of about twice the area changed the easiest direction's value by 0.15 eV on average (8% of the mean value), and by over 0.1 eV in 7 of 12, and the other direction's by 0.13 eV on average (6% of the mean value), and by over 0.1 eV in 3 of 11. One ordered boundary or interface at 0 K isn't a real one, which is more disordered and has many routes.", "lab_check": "This sort missed its lab check, of activation energies along wires' interfaces. Differences between liners or caps were off by 0.39 eV, or 128% of their measured size. Real liners and caps are often amorphous, and ours are crystals.", "clean_interface": {"method": "r²SCAN", "surface_cells_of_wire_and_partner": [13, 9], "angle_between_their_shortest_lattice_vectors_deg": 33.7, "wire_strain_percent": 0, "partner_principal_strains_percent": [1.5, 1.5], "wire_thickness_A": 15.0, "partner_thickness_A": 8.6, "wire_atoms_in_a_full_layer": 13, "wire_atoms_added_at_the_interface": 1, "wires_outer_layers": [{"atoms": 14, "spacing_from_the_partners_first_layer_A": 2.32}], "pairs_across_the_interface": {"Cu-N": {"shortest_A": 1.99, "within_2.44_A": {"pairs_per_nm2": 7.2, "mean_A": 2.01}}, "Cu-Ti": {"shortest_A": 2.67, "within_3.5_A": {"pairs_per_nm2": 45.7, "mean_A": 2.96}}}, "work_of_separation_J_m2": 1.44, "parted_face": "The faces keep the interface's own arrangement or number of atoms, so they aren't both perfect.", "work_of_adhesion_against_a_perfect_face_J_m2": 1.32, "work_of_parting_one_layer_within_the_wire_J_m2": 2.85, "found_by": "learned potentials' searches over translations and the number of the wire's atoms, with the lowest forms relaxed in r²SCAN. The orientation and termination were chosen, and the interface was kept sharp."}, "doubts": ["Some of these results are doubtful; see the notes after them."], "in_the_perfect_crystal": [{"defect": "Cl on a site", "searched": {"PET-MAD": {"starts": 5, "forms": 1}, "r²SCAN": {"forms": 1}}, "forms": [{"form": "A", "Cl": {"neighbours_A": {"Cu": [2.6, 2.6, 2.61, 2.61, 2.61, 2.61, 2.61, 2.62, 2.62, 2.62, 2.62, 2.62]}, "next_atom_beyond_those_A": 3.58, "Voronoi_volume_A3": 12.6, "from_the_nearest_Cu_site_A": 0.01, "Bader_charge_e": -0.61}, "over_the_lowest_form_eV": {"r²SCAN": 0.0}}], "lowest_form_over_the_lowest_state_of_Cl_here_eV": {"r²SCAN": 0.0, "PBEsol": 0.0, "RPBE": 0.0}}, {"defect": "Cl in place of Cu, with one Cu vacancy", "searched": {"PET-MAD": {"starts": 20, "forms": 5, "paths": 17}, "r²SCAN": {"forms": 2, "paths": 1, "further_tops_looked_at": 3}}, "forms": [{"form": "A", "Cl": {"neighbours_A": {"Cu": [2.33, 2.33, 2.33, 2.33]}, "next_atom_beyond_those_A": 2.82, "Voronoi_volume_A3": 15.1, "from_the_nearest_Cu_site_A": 1.17, "Bader_charge_e": -0.59}, "emptiest_Cu_site_before_it_was_emptied": {"neighbours_A": {"Cu": [2.53, 2.53, 2.53, 2.53, 2.53, 2.53, 2.53, 2.53, 2.53, 2.53, 2.53, 2.53]}, "next_atom_beyond_those_A": 3.58, "Voronoi_volume_A3": 11.4}, "nearest_atom_to_that_site_now_A": 1.36, "Cl_to_that_A": 1.36, "over_the_lowest_form_eV": {"r²SCAN": 0.0}}, {"form": "B", "Cl": {"neighbours_A": {"Cu": [2.58, 2.58, 2.59, 2.59, 2.6, 2.6, 2.61, 2.62, 2.63, 2.63, 2.67, 2.68]}, "next_atom_beyond_those_A": 3.56, "Voronoi_volume_A3": 12.6, "from_the_nearest_Cu_site_A": 0.04, "Bader_charge_e": -0.61}, "emptiest_Cu_site_before_it_was_emptied": {"neighbours_A": {"Cu": [2.53, 2.53, 2.53, 2.53, 2.53, 2.53, 2.53, 2.53, 2.53, 2.53, 2.53, 2.53]}, "next_atom_beyond_those_A": 3.58, "Voronoi_volume_A3": 11.4}, "nearest_atom_to_that_site_now_A": 2.43, "Cl_to_that_A": 4.42, "over_the_lowest_form_eV": {"r²SCAN": 0.86}}], "lowest_form_over_the_lowest_state_of_Cl_here_eV": {"r²SCAN": 0.28, "PBEsol": 0.48, "RPBE": 0.24}, "main_hops": [{"hop": 1, "between_forms": ["A", "B"], "atoms_that_move_A": [["Cu", 2.44], ["Cl", 1.21]], "Cl_at_the_top": {"neighbours_A": {"Cu": [2.37, 2.4, 2.42, 2.52, 2.59, 2.71, 2.75, 2.82, 2.86, 2.86, 2.94]}, "next_atom_beyond_those_A": 3.04, "Voronoi_volume_A3": 13.3, "Bader_charge_e": -0.6}, "top_over_its_two_ends_eV": {"r²SCAN": [1.16, 0.3]}, "top_over_the_lowest_form_eV": {"r²SCAN": 1.16}}], "lowest_route_in_any_direction": {"hops_in_a_repeat": 7, "repeat_A": 2.53, "highest_hop": 1, "migration_barrier_eV": {"r²SCAN": 1.16, "PBEsol": 1.12, "RPBE": 1.01}}}, {"defect": "Cl as an interstitial, or on a site beside an interstitial Cu atom", "not_calculated": "The learned potential put this defect's forms, and any routes that it found, over 1 eV above another's."}], "at_the_interface": [{"defect": "Cl on a site", "searched": {"PET-MAD": {"starts": 30, "forms": 14}, "r²SCAN": {"forms": 2}}, "forms": [{"form": "A", "Cl": {"height_A": -1.22, "neighbours_A": {"Cu": [2.43, 2.44, 2.51, 2.67, 2.75, 2.91, 3.01], "Ti": [2.51], "N": [2.91]}, "next_atom_beyond_those_A": 3.11, "Voronoi_volume_A3": 15.1, "from_the_nearest_Cu_site_A": 0.64, "Bader_charge_e": -0.67}, "host_atoms_well_off_their_sites": 1, "over_the_lowest_form_eV": {"r²SCAN": 0.0}}, {"form": "B", "Cl": {"height_A": -1.2, "neighbours_A": {"Cu": [2.46, 2.46, 2.55, 2.56, 2.68, 2.81, 2.92, 3.05, 3.06], "Ti": [2.49], "N": [3.01]}, "next_atom_beyond_those_A": 3.08, "Voronoi_volume_A3": 14.4, "from_the_nearest_Cu_site_A": 0.37, "Bader_charge_e": -0.67}, "over_the_lowest_form_eV": {"r²SCAN": 0.04}}], "lowest_form_over_the_lowest_state_of_Cl_here_eV": {"r²SCAN": 0.1, "PBEsol": 0.12, "RPBE": 0.02}}, {"defect": "Cl in place of Cu, with one Cu vacancy", "searched": {"PET-MAD": {"starts": 292, "forms": 195, "paths": 209}, "r²SCAN": {"forms": 19, "paths": 12, "further_tops_looked_at": 7}}, "forms": [{"form": "A", "Cl": {"height_A": -1.22, "neighbours_A": {"Cu": [2.41, 2.41, 2.59, 2.6, 2.83, 2.83, 2.88, 2.88], "Ti": [2.45]}, "next_atom_beyond_those_A": 3.16, "Voronoi_volume_A3": 14.6, "from_the_nearest_Cu_site_A": 1.27, "Bader_charge_e": -0.67}, "emptiest_Cu_site_before_it_was_emptied": {"height_A": -1.44, "neighbours_A": {"Cu": [2.35, 2.36, 2.41, 2.51, 2.51, 2.59, 2.61, 2.69, 2.81], "Ti": [2.67]}, "next_atom_beyond_those_A": 3.06, "Voronoi_volume_A3": 12.7}, "nearest_atom_to_that_site_now_A": 1.35, "Cl_to_that_A": 3.77, "host_atoms_well_off_their_sites": 2, "over_the_lowest_form_eV": {"r²SCAN": 0.0}}, {"form": "B", "Cl": {"height_A": -1.22, "neighbours_A": {"Cu": [2.41, 2.44, 2.56, 2.73, 2.93, 3.01], "Ti": [2.47], "N": [2.94]}, "next_atom_beyond_those_A": 3.14, "Voronoi_volume_A3": 15.8, "from_the_nearest_Cu_site_A": 0.75, "Bader_charge_e": -0.66}, "emptiest_Cu_site_before_it_was_emptied": {"height_A": -1.26, "neighbours_A": {"Cu": [2.4, 2.48, 2.51, 2.51, 2.54, 2.54, 2.54, 2.65, 3.0], "N": [2.57], "Ti": [2.74]}, "next_atom_beyond_those_A": 3.21, "Voronoi_volume_A3": 12.7}, "nearest_atom_to_that_site_now_A": 1.4, "Cl_to_that_A": 1.79, "host_atoms_well_off_their_sites": 1, "over_the_lowest_form_eV": {"r²SCAN": 0.01}}, {"form": "C", "Cl": {"height_A": -1.29, "neighbours_A": {"Cu": [2.36, 2.48, 2.74, 2.76, 2.89, 2.89, 2.93], "Ti": [2.57], "N": [2.88]}, "next_atom_beyond_those_A": 3.15, "Voronoi_volume_A3": 16.4, "from_the_nearest_Cu_site_A": 0.54, "Bader_charge_e": -0.68}, "emptiest_Cu_site_before_it_was_emptied": {"height_A": -1.56, "neighbours_A": {"Cu": [2.34, 2.36, 2.4, 2.42, 2.43, 2.45, 2.57, 2.57, 2.81], "Ti": [2.69]}, "next_atom_beyond_those_A": 3.22, "Voronoi_volume_A3": 11.8}, "nearest_atom_to_that_site_now_A": 2.04, "Cl_to_that_A": 2.4, "host_atoms_well_off_their_sites": 1, "over_the_lowest_form_eV": {"r²SCAN": 0.1}}, {"form": "D", "Cl": {"height_A": -1.24, "neighbours_A": {"Cu": [2.36, 2.53, 2.6, 2.74, 2.87, 2.97], "Ti": [2.52], "N": [2.92]}, "next_atom_beyond_those_A": 3.08, "Voronoi_volume_A3": 15.9, "from_the_nearest_Cu_site_A": 0.58, "Bader_charge_e": -0.68}, "emptiest_Cu_site_before_it_was_emptied": {"height_A": -1.44, "neighbours_A": {"Cu": [2.35, 2.36, 2.41, 2.51, 2.51, 2.59, 2.61, 2.69, 2.81], "Ti": [2.67]}, "next_atom_beyond_those_A": 3.06, "Voronoi_volume_A3": 12.7}, "nearest_atom_to_that_site_now_A": 1.63, "Cl_to_that_A": 3.13, "host_atoms_well_off_their_sites": 2, "over_the_lowest_form_eV": {"r²SCAN": 0.19}}, {"form": "E", "Cl": {"height_A": -1.19, "neighbours_A": {"Cu": [2.32, 2.36, 2.41, 2.68, 2.68], "Ti": [2.46]}, "next_atom_beyond_those_A": 3.08, "Voronoi_volume_A3": 15.2, "from_the_nearest_Cu_site_A": 0.75, "Bader_charge_e": -0.67}, "emptiest_Cu_site_before_it_was_emptied": {"height_A": -1.39, "neighbours_A": {"Cu": [2.44, 2.44, 2.45, 2.47, 2.48, 2.48, 2.56, 2.61, 2.87], "Ti": [2.76], "N": [2.86]}, "next_atom_beyond_those_A": 3.27, "Voronoi_volume_A3": 12.6}, "nearest_atom_to_that_site_now_A": 2.32, "Cl_to_that_A": 2.57, "over_the_lowest_form_eV": {"r²SCAN": 0.51}}, {"form": "F", "Cl": {"height_A": -1.19, "neighbours_A": {"Cu": [2.32, 2.37, 2.48, 2.54], "Ti": [2.45]}, "next_atom_beyond_those_A": 2.98, "Voronoi_volume_A3": 15.8, "from_the_nearest_Cu_site_A": 1.02, "Bader_charge_e": -0.66}, "emptiest_Cu_site_before_it_was_emptied": {"height_A": -0.87, "neighbours_A": {"N": [2.05], "Cu": [2.43, 2.52, 2.54, 2.56, 2.63, 2.77]}, "next_atom_beyond_those_A": 2.8, "Voronoi_volume_A3": 12.8}, "nearest_atom_to_that_site_now_A": 2.1, "Cl_to_that_A": 2.31, "host_atoms_well_off_their_sites": 1, "over_the_lowest_form_eV": {"r²SCAN": 0.54}}], "lowest_form_over_the_lowest_state_of_Cl_here_eV": {"r²SCAN": 0.0, "PBEsol": 0.0, "RPBE": 0.0}, "main_hops": [{"hop": 1, "between_forms": ["D", "E"], "atoms_that_move_A": [["Cl", 2.43], ["Cu", 1.15]], "Cl_at_the_top": {"height_A": -1.11, "neighbours_A": {"Cu": [2.25, 2.29, 2.29]}, "next_atom_beyond_those_A": 2.57, "Voronoi_volume_A3": 16.1, "Bader_charge_e": -0.69}, "top_over_its_two_ends_eV": {"r²SCAN": [0.53, 0.21]}, "top_over_the_lowest_form_eV": {"r²SCAN": 0.72}}, {"hop": 2, "between_forms": ["one that isn't listed", "F"], "atoms_that_move_A": [["Cu", 1.84], ["Cu", 1.29]], "Cu_at_the_top": {"height_A": -1.09, "neighbours_A": {"Cu": [2.35, 2.48, 2.52, 2.52, 2.69, 2.98, 2.98], "N": [2.53], "Ti": [2.65, 2.94]}, "next_atom_beyond_those_A": 3.05, "Voronoi_volume_A3": 14.6, "Bader_charge_e": -0.04}, "top_over_the_lowest_form_eV": {"r²SCAN": 0.8}}, {"hop": 3, "between_forms": ["F", "C"], "atoms_that_move_A": [["Cu", 2.23]], "Cu_at_the_top": {"height_A": -1.3, "neighbours_A": {"Cu": [2.33, 2.39, 2.47, 2.76, 2.88], "Cl": [2.37], "N": [2.65], "Ti": [2.81]}, "next_atom_beyond_those_A": 2.95, "Voronoi_volume_A3": 14.7, "Bader_charge_e": 0.09}, "top_over_its_two_ends_eV": {"r²SCAN": [0.29, 0.73]}, "top_over_the_lowest_form_eV": {"r²SCAN": 0.82}}], "lowest_route_along_[110]": {"highest_hop": 3, "migration_barrier_eV": {"r²SCAN": 0.82, "PBEsol": 1.0, "RPBE": 0.64}}, "lowest_route_along_[-110]": {"highest_hop": 3, "migration_barrier_eV": {"r²SCAN": 0.82, "PBEsol": 1.0, "RPBE": 0.64}}}, {"defect": "Cl as an interstitial, or on a site beside an interstitial Cu atom", "searched": {"PET-MAD": {"starts": 246, "forms": 63, "paths": 171}, "r²SCAN": {"forms": 12, "paths": 4, "further_tops_looked_at": 6}}, "forms": [{"form": "A", "Cl": {"height_A": -1.17, "neighbours_A": {"Cu": [2.4, 2.45, 2.57, 2.68, 2.71, 2.8, 2.94], "Ti": [2.47], "N": [3.01]}, "next_atom_beyond_those_A": 3.15, "Voronoi_volume_A3": 14.6, "from_the_nearest_Cu_site_A": 0.68, "Bader_charge_e": -0.66}, "Cu_atom_farthest_off_a_site": {"height_A": -1.47, "neighbours_A": {"Cu": [2.29, 2.35, 2.36, 2.41, 2.43, 2.53, 2.53, 2.69], "Ti": [2.61]}, "next_atom_beyond_those_A": 3.16, "Voronoi_volume_A3": 12.1, "from_the_nearest_Cu_site_A": 1.24}, "Cl_to_that_A": 4.77, "host_atoms_well_off_their_sites": 7, "over_the_lowest_form_eV": {"r²SCAN": 0.0}}, {"form": "B", "Cl": {"height_A": -1.23, "neighbours_A": {"Cu": [2.32, 2.33, 2.45, 2.45, 2.78, 2.78, 2.82, 2.82], "Ti": [2.5]}, "next_atom_beyond_those_A": 3.2, "Voronoi_volume_A3": 13.5, "from_the_nearest_Cu_site_A": 1.27, "Bader_charge_e": -0.67}, "host_atoms_well_off_their_sites": 2, "over_the_lowest_form_eV": {"r²SCAN": 0.02}}, {"form": "C", "Cl": {"height_A": -1.14, "neighbours_A": {"Cu": [2.38, 2.41, 2.44, 2.44, 2.45, 2.56], "Ti": [2.46]}, "next_atom_beyond_those_A": 2.95, "Voronoi_volume_A3": 13.1, "from_the_nearest_Cu_site_A": 0.9, "Bader_charge_e": -0.69}, "Cu_atom_farthest_off_a_site": {"height_A": -1.49, "neighbours_A": {"Cu": [2.3, 2.31, 2.32, 2.33, 2.56, 2.57, 2.59, 2.61], "Ti": [2.63]}, "next_atom_beyond_those_A": 3.23, "Voronoi_volume_A3": 12.2, "from_the_nearest_Cu_site_A": 1.29}, "Cl_to_that_A": 4.57, "host_atoms_well_off_their_sites": 3, "over_the_lowest_form_eV": {"r²SCAN": 0.04}}, {"form": "D", "Cl": {"height_A": -1.13, "neighbours_A": {"Cu": [2.31, 2.36, 2.41, 2.46, 2.52, 2.67], "Ti": [2.45]}, "next_atom_beyond_those_A": 2.93, "Voronoi_volume_A3": 13.1, "from_the_nearest_Cu_site_A": 1.53, "Bader_charge_e": -0.7}, "host_atoms_well_off_their_sites": 3, "over_the_lowest_form_eV": {"r²SCAN": 0.15}}], "lowest_form_over_the_lowest_state_of_Cl_here_eV": {"r²SCAN": 0.64, "PBEsol": 0.64, "RPBE": 0.38}, "main_hops": [{"hop": 1, "between_forms": ["D", "D"], "atoms_that_move_A": [["Cl", 3.71], ["Cu", 1.61], ["Cu", 1.61]], "Cl_at_the_top": {"height_A": -1.89, "neighbours_A": {"Cu": [2.22, 2.22, 2.34, 2.35, 2.42, 2.42]}, "next_atom_beyond_those_A": 3.11, "Voronoi_volume_A3": 13.5, "Bader_charge_e": -0.67}, "top_over_its_two_ends_eV": {"r²SCAN": [1.08, 1.08]}, "top_over_the_lowest_form_eV": {"r²SCAN": 1.23}}], "lowest_route_along_[110]": {"hops_in_a_repeat": 5, "repeat_A": {"[110]": 7.58, "[-110]": 5.06}, "highest_hop": 1, "migration_barrier_eV": {"r²SCAN": 1.23, "PBEsol": 1.18, "RPBE": 1.0}}, "lowest_route_along_[-110]": {"hops_in_a_repeat": 5, "repeat_A": {"[110]": 7.58, "[-110]": 5.06}, "highest_hop": 1, "migration_barrier_eV": {"r²SCAN": 1.23, "PBEsol": 1.18, "RPBE": 1.0}}}], "result": {"in the perfect crystal": {"carried_in_r²SCAN_by": "Cl in place of Cu, with one Cu vacancy", "activation_energy_eV": {"r²SCAN": 1.44, "PBEsol": 1.6, "RPBE": 1.25}}, "along [110]": {"carried_in_r²SCAN_by": "Cl in place of Cu, with one Cu vacancy", "activation_energy_eV": {"r²SCAN": 0.82, "PBEsol": 1.0, "RPBE": 0.64}}, "along [-110]": {"carried_in_r²SCAN_by": "Cl in place of Cu, with one Cu vacancy", "activation_energy_eV": {"r²SCAN": 0.82, "PBEsol": 1.0, "RPBE": 0.64}}, "segregation_energy_eV_negative_if_bound": {"r²SCAN": -1.94, "PBEsol": -1.76, "RPBE": -1.72}, "easiest_top_over_the_lowest_state_in_the_perfect_crystal_eV": {"r²SCAN": -1.11, "PBEsol": -0.76, "RPBE": -1.08}, "with_the_segregation_energy_counted": {"about": "That difference plus the segregation energy is the change in the activation energy of the flux of Cl, while it's dilute and in equilibrium with the perfect crystal. A strongly bound one soon fills its sites, and then gains less.", "easiest_direction_less_the_perfect_crystal_eV": {"r²SCAN": -2.56, "PBEsol": -2.36, "RPBE": -2.33}, "agreement": "The methods agree on the sign. In r²SCAN, PBEsol and RPBE that flux has a lower activation energy along the interface. They span 0.23 eV, or 9% of the largest."}, "second_code": "On the same structures and the relaxations' k-points, r²SCAN gives the easiest route a migration barrier of 0.82 eV in our DFT code and 0.80 eV in VASP, 2% apart.", "log10_rates": {"about": "The common logarithm of (kT/h) exp(−E/kT), per second, with that activation energy as E. The prefactor is assumed, and entropies and correlation are left out, so it may be off by a few powers of ten.", "at_100_C": {"easiest direction": {"r²SCAN": 1.8, "PBEsol": -0.6, "RPBE": 4.2, "spread": 4.8}, "perfect crystal": {"r²SCAN": -6.6, "PBEsol": -8.7, "RPBE": -4.0, "spread": 4.7}}, "at_400_C": {"easiest direction": {"r²SCAN": 7.0, "PBEsol": 5.7, "RPBE": 8.4, "spread": 2.7}, "perfect crystal": {"r²SCAN": 2.4, "PBEsol": 1.2, "RPBE": 3.8, "spread": 2.6}}}}, "structures": {"of": "Cl in place of Cu, with one Cu vacancy, at the interface, relaxed in r²SCAN", "cell_A": [[-7.5849, 5.0566, 0.0], [-5.0566, -7.5849, 0.0], [3.7924, -2.5283, 23.6599]], "interface_at_z_A": 11.83, "symbols": "Ti N Ti N Ti N Ti N Ti N Ti N Ti N Ti N Ti N Cu Cu Cu Cu Cu Cu Cu Cu Cu Cu Cu Cu Cu Ti N Ti N Ti N Ti N Ti N Ti N Ti N Ti N Ti N Ti N Ti N Ti N Ti N Ti N Ti N Ti N Ti N Ti N Ti N Ti N Ti N Ti N Ti N Ti N Ti N Ti N Ti N Cu Cu Cu Cu Cu Cu Cu Cu Cu Cu Cu Cu Cu Cu Cu Cu Cu Cu Cu Cu Cu Cu Cu Cu Cu Cu Cu Cu Cu Cu Cu Cu Cu Cu Cu Cu Cu Cu Cu Cu Cu Cu Cu Cu Cu Cu Cu Cu Cu Cu Cu Cu Cu Cu Cu Cu Cu Cu Cu Cu Cu Cu Cu Cu Cu Cu Cu Cu Cu Cu Cu Cu Cu Cu Cu Cu Cu Cu Cu Cu Cu Cu Cu Cu Cu Cu Cu Cu Cu Cu Cl", "lowest_form_A": [[10.54, 2.14, 19.23], [12.64, 2.53, 19.19], [7.21, -2.96, 19.23], [9.26, -2.53, 19.24], [8.89, -0.43, 19.23], [10.96, -0.0, 19.24], [13.02, 0.43, 19.23], [10.11, -6.74, 19.23], [9.68, -4.68, 19.23], [11.78, -4.2, 19.31], [11.34, -2.1, 19.23], [13.5, -1.66, 19.32], [8.01, 3.84, 19.24], [10.11, 4.21, 19.23], [4.63, -1.31, 19.24], [6.72, -0.87, 19.32], [6.32, 1.26, 19.27], [8.45, 1.66, 19.31], [6.32, 1.26, 21.86], [13.81, -1.35, 21.41], [8.88, -1.25, 21.75], [8.76, 1.35, 21.41], [8.83, 3.83, 21.75], [11.39, -6.36, 21.75], [11.34, -1.28, 21.75], [11.37, 1.24, 21.68], [6.3, -3.79, 21.67], [6.41, -1.18, 21.41], [13.93, 1.26, 21.67], [8.85, -3.77, 21.68], [11.46, -3.88, 21.41], [4.31, 0.85, 13.0], [6.32, 1.26, 12.99], [5.88, 3.4, 12.97], [8.02, 3.79, 13.0], [2.49, -1.69, 13.02], [4.62, -1.27, 13.0], [6.77, -0.87, 12.97], [8.84, -0.42, 12.93], [8.33, 1.68, 13.0], [10.55, 2.12, 12.98], [10.15, 4.22, 13.02], [7.15, -2.96, 12.94], [9.28, -2.53, 12.98], [11.38, -2.11, 12.93], [10.94, -0.0, 12.98], [13.07, 0.43, 12.94], [12.64, 2.53, 13.07], [9.68, -4.65, 12.98], [6.32, 1.26, 15.1], [8.42, 1.68, 15.04], [8.0, 3.79, 15.07], [10.11, 4.21, 15.04], [4.64, -1.26, 15.07], [6.75, -0.84, 15.04], [8.85, -0.42, 15.06], [10.95, -0.0, 15.02], [10.51, 2.1, 15.07], [12.64, 2.53, 15.05], [7.18, -2.94, 15.08], [9.28, -2.53, 15.02], [11.38, -2.11, 15.06], [5.89, 3.37, 15.04], [13.05, 0.41, 15.08], [2.52, -1.69, 15.04], [9.71, -4.63, 15.07], [4.22, 0.84, 15.04], [8.41, 1.68, 17.18], [10.53, 2.11, 17.19], [10.12, 4.22, 17.16], [7.17, -2.95, 17.19], [6.74, -0.84, 17.18], [8.85, -0.42, 17.19], [10.95, 0.0, 17.15], [13.06, 0.42, 17.19], [12.64, 2.53, 17.14], [9.7, -4.64, 17.19], [9.27, -2.53, 17.15], [11.38, -2.11, 17.19], [13.48, -1.69, 17.18], [8.0, 3.79, 17.2], [10.1, -6.75, 17.16], [4.64, -1.26, 17.2], [11.81, -4.21, 17.18], [6.32, 1.26, 17.23], [7.58, 2.55, 23.44], [15.14, -0.02, 23.44], [10.09, 0.03, 23.45], [10.1, 2.5, 23.4], [5.09, -2.51, 23.44], [12.64, -5.08, 23.44], [12.66, -0.02, 23.4], [12.64, 2.53, 23.43], [7.56, -2.52, 23.4], [7.61, 0.0, 23.44], [10.13, -5.03, 23.4], [10.13, -2.56, 23.44], [12.61, -2.53, 23.44], [5.07, 6.32, 1.56], [7.57, -3.8, 1.56], [7.59, 3.79, 1.56], [2.52, -1.27, 1.56], [2.54, 1.27, 1.58], [10.11, -1.26, 1.57], [10.12, 3.8, 1.56], [5.05, -1.26, 1.56], [5.06, 1.25, 1.56], [5.05, 3.8, 1.58], [7.59, -1.28, 1.58], [7.58, 1.28, 1.56], [10.1, 1.26, 1.58], [6.32, 5.06, 3.36], [1.26, 0.0, 3.36], [8.85, 2.54, 3.36], [8.85, 5.06, 3.35], [3.79, -0.01, 3.36], [3.8, 2.53, 3.36], [11.38, 2.52, 3.36], [6.32, -2.53, 3.36], [6.32, 0.0, 3.36], [6.32, 2.53, 3.36], [8.84, -2.54, 3.38], [8.84, -0.0, 3.36], [11.38, 0.01, 3.38], [2.53, -1.27, 5.15], [2.54, 1.25, 5.16], [10.11, 3.8, 5.15], [5.05, -1.26, 5.15], [5.06, 1.25, 5.15], [5.07, 3.79, 5.16], [7.58, -3.8, 5.17], [7.57, -1.26, 5.16], [7.58, 1.28, 5.15], [7.58, 3.79, 5.15], [10.11, -1.26, 5.14], [10.1, 1.28, 5.16], [12.65, 1.27, 5.17], [3.8, -0.04, 6.97], [3.81, 2.51, 6.92], [6.28, -2.52, 6.95], [6.32, 0.02, 6.97], [6.32, 2.5, 6.97], [6.36, 5.05, 6.95], [8.86, -2.52, 6.92], [8.83, 0.02, 6.92], [8.84, 2.57, 6.97], [8.85, 5.06, 6.98], [11.37, -0.01, 6.92], [11.33, 2.54, 6.97], [8.89, -5.07, 6.97], [5.01, 1.23, 8.81], [5.03, 3.73, 8.75], [7.61, -1.2, 8.75], [7.63, 1.3, 8.81], [7.53, 3.83, 8.74], [2.65, -1.26, 8.97], [10.11, -1.26, 8.67], [10.05, 1.27, 8.71], [9.99, 3.79, 8.96], [5.11, -1.3, 8.74], [12.68, 1.19, 8.61], [7.55, -3.72, 8.61], [10.18, -3.8, 8.71], [6.3, 2.5, 10.46], [13.79, -0.06, 10.57], [8.85, -0.11, 10.83], [10.1, 2.13, 11.0], [4.29, -1.35, 11.02], [11.3, -0.01, 10.32], [6.43, -2.47, 10.57], [6.34, 0.03, 10.46], [10.12, -4.66, 11.0], [8.93, -2.52, 10.32], [11.38, -2.42, 10.83], [8.35, 3.88, 11.02], [12.64, 2.53, 10.61]], "top_of_the_easiest_route_A": [[10.54, 2.14, 19.23], [12.64, 2.53, 19.19], [7.21, -2.96, 19.23], [9.26, -2.53, 19.24], [8.89, -0.43, 19.23], [10.96, -0.0, 19.24], [13.02, 0.43, 19.23], [10.11, -6.74, 19.23], [9.68, -4.68, 19.23], [11.78, -4.2, 19.31], [11.34, -2.1, 19.23], [13.5, -1.66, 19.32], [8.01, 3.84, 19.24], [10.11, 4.21, 19.23], [4.63, -1.31, 19.24], [6.72, -0.87, 19.32], [6.32, 1.26, 19.27], [8.45, 1.66, 19.31], [6.32, 1.26, 21.86], [13.81, -1.35, 21.41], [8.88, -1.25, 21.75], [8.76, 1.35, 21.41], [8.83, 3.83, 21.75], [11.39, -6.36, 21.75], [11.34, -1.28, 21.75], [11.37, 1.24, 21.68], [6.3, -3.79, 21.67], [6.41, -1.18, 21.41], [13.93, 1.26, 21.67], [8.85, -3.77, 21.68], [11.46, -3.88, 21.41], [4.25, 0.85, 12.99], [6.28, 1.26, 13.02], [5.84, 3.4, 12.98], [7.95, 3.82, 12.98], [2.44, -1.67, 13.07], [4.59, -1.26, 13.03], [6.7, -0.83, 12.99], [8.82, -0.41, 12.94], [8.35, 1.68, 12.97], [10.49, 2.11, 13.03], [10.09, 4.17, 13.02], [7.1, -2.96, 12.9], [9.19, -2.53, 12.98], [11.33, -2.12, 13.02], [10.91, 0.03, 13.03], [13.01, 0.43, 13.0], [12.56, 2.51, 13.06], [9.61, -4.66, 12.99], [6.29, 1.27, 15.11], [8.39, 1.68, 15.05], [7.96, 3.78, 15.07], [10.08, 4.22, 15.03], [4.61, -1.26, 15.08], [6.71, -0.84, 15.05], [8.81, -0.42, 15.07], [10.91, -0.0, 15.04], [10.47, 2.11, 15.11], [12.6, 2.53, 15.06], [7.13, -2.94, 15.07], [9.23, -2.53, 15.02], [11.34, -2.12, 15.07], [5.86, 3.37, 15.05], [13.02, 0.41, 15.1], [2.49, -1.68, 15.06], [9.67, -4.62, 15.08], [4.19, 0.84, 15.05], [8.4, 1.68, 17.19], [10.51, 2.11, 17.2], [10.1, 4.21, 17.15], [7.15, -2.94, 17.19], [6.73, -0.84, 17.18], [8.83, -0.42, 17.19], [10.93, 0.0, 17.16], [13.04, 0.42, 17.21], [12.63, 2.53, 17.15], [9.68, -4.64, 17.19], [9.25, -2.53, 17.15], [11.36, -2.11, 17.19], [13.47, -1.7, 17.19], [7.99, 3.79, 17.2], [10.09, -6.74, 17.16], [4.62, -1.26, 17.2], [11.79, -4.21, 17.19], [6.3, 1.26, 17.23], [7.61, 2.55, 23.43], [15.16, -0.02, 23.43], [10.12, 0.03, 23.44], [10.12, 2.5, 23.39], [5.12, -2.5, 23.42], [12.67, -5.09, 23.43], [12.69, -0.02, 23.39], [12.66, 2.53, 23.42], [7.59, -2.52, 23.39], [7.64, 0.01, 23.42], [10.15, -5.03, 23.38], [10.16, -2.56, 23.43], [12.64, -2.53, 23.43], [5.12, 6.32, 1.53], [7.63, -3.8, 1.53], [7.64, 3.79, 1.53], [2.58, -1.27, 1.53], [2.6, 1.27, 1.55], [10.17, -1.27, 1.54], [10.17, 3.8, 1.52], [5.11, -1.26, 1.53], [5.12, 1.25, 1.55], [5.11, 3.8, 1.56], [7.64, -1.28, 1.55], [7.64, 1.27, 1.54], [10.16, 1.25, 1.55], [6.41, 5.06, 3.32], [1.34, 0.01, 3.32], [8.94, 2.53, 3.32], [8.94, 5.06, 3.3], [3.87, -0.01, 3.32], [3.88, 2.52, 3.33], [11.46, 2.53, 3.32], [6.4, -2.54, 3.32], [6.4, -0.01, 3.34], [6.4, 2.52, 3.34], [8.93, -2.55, 3.32], [8.93, -0.01, 3.32], [11.46, 0.01, 3.33], [2.64, -1.26, 5.09], [2.62, 1.25, 5.11], [10.22, 3.8, 5.11], [5.15, -1.3, 5.1], [5.15, 1.24, 5.12], [5.16, 3.81, 5.09], [7.67, -3.8, 5.13], [7.7, -1.3, 5.1], [7.73, 1.25, 5.1], [7.74, 3.82, 5.08], [10.21, -1.26, 5.08], [10.23, 1.27, 5.11], [12.76, 1.28, 5.11], [3.9, -0.08, 6.91], [3.86, 2.55, 6.84], [6.4, -2.55, 6.94], [6.49, -0.07, 6.82], [6.5, 2.57, 6.76], [6.52, 5.08, 6.88], [8.97, -2.52, 6.92], [9.02, -0.04, 6.88], [9.03, 2.56, 6.93], [8.98, 5.06, 6.97], [11.51, 0.01, 6.87], [11.47, 2.53, 6.94], [8.99, -5.05, 6.9], [5.29, 1.32, 8.36], [5.2, 3.78, 8.54], [7.8, -1.25, 8.7], [7.72, 1.22, 8.52], [7.65, 3.76, 8.69], [2.8, -1.35, 9.04], [10.37, -1.21, 8.8], [10.26, 1.21, 8.72], [10.11, 3.89, 8.96], [5.29, -1.21, 8.77], [12.9, 1.21, 8.55], [7.65, -3.77, 8.64], [10.26, -3.85, 8.63], [6.16, 2.55, 10.36], [9.11, -0.27, 10.88], [8.77, 2.16, 10.36], [4.42, -1.5, 11.07], [4.33, 0.71, 10.3], [12.2, -0.08, 10.53], [6.68, -2.37, 10.67], [6.66, 0.13, 10.41], [9.77, -4.85, 11.01], [9.05, -2.62, 10.26], [11.26, -2.16, 11.04], [7.86, 4.25, 11.02], [12.34, 2.28, 10.62]]}, "notes_on_the_results": {"doubts": ["For Cl as an interstitial, or on a site beside an interstitial Cu atom, at the interface: its highest hop along [110] moves 3 atoms at once, by 6.9 Å in all, in a cell only 9.1 Å wide, so its barrier may depend on that width.", "For Cl as an interstitial, or on a site beside an interstitial Cu atom, at the interface: its highest hop along [-110] moves 3 atoms at once, by 6.9 Å in all, in a cell only 9.1 Å wide, so its barrier may depend on that width."]}, "run_times": ["search for forms and paths on the learned potential PET-MAD, 19 runs (107 to 178 atoms): 2 to 2,142 s each on 8 vCPUs (AMD EPYC, Intel Xeon).", "search for forms and paths on the learned potential PET-MAD, 2 runs (176 to 178 atoms): 2,937 to 2,963 s each on 16 vCPUs (Intel Xeon).", "force constants on the learned potential PET-MAD, from which DFT's optimiser starts, 18 runs (176 to 178 atoms): 61 to 343 s each on 8 vCPUs (AMD EPYC, Intel Xeon).", "r²SCAN relaxations of forms, paths and saddles in our DFT code, 22 runs (176 to 178 atoms): 18 to 118 s each on one H100.", "r²SCAN single point, with a search for lower electronic states, in our DFT code, 2 runs (177 atoms): 1,710 to 1,841 s each on 16 vCPUs (Intel Xeon 6975P-C).", "PBEsol stresses of the perfect crystal, for its lattice, in our DFT code (1 atoms): 4 s on 16 vCPUs (AMD EPYC).", "PBEsol single point, with a search for lower electronic states, in our DFT code, 16 runs (107 to 178 atoms): 25 to 49 s each on one H100.", "RPBE stresses of the perfect crystal, for its lattice, in our DFT code (1 atoms): 5 s on 16 vCPUs (AMD EPYC).", "RPBE single point, with a search for lower electronic states, in our DFT code, 16 runs (107 to 178 atoms): 23 to 51 s each on one H100.", "r²SCAN single point, with a search for lower electronic states, in our DFT code, 21 runs (107 to 178 atoms): 36 to 114 s each on one H100.", "r²SCAN single point, with a search for lower electronic states, in our DFT code (177 atoms): 82 s on one H200.", "PBEsol single point, with a search for lower electronic states, in our DFT code (177 atoms): 43 s on one H200.", "RPBE single point, with a search for lower electronic states, in our DFT code (177 atoms): 40 s on one H200.", "r²SCAN relaxations of forms, paths and saddles in our DFT code, 5 runs (107 to 108 atoms): 175 to 433 s each on 8 vCPUs (AMD EPYC, Intel Xeon)."]}